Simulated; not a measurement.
{"series": "Selective deposition: each precursor on a layer of Hthd [2,2,6,6-tetramethyl-3,5-heptanedione (enol)] on amorphous SiO₂ with 4.1 OH per nm²", "what_changes": "the precursor", "about": "These values are gathered from the members' own records, and the series may have further members that aren't given here. A pair of members is compared in the methods that have both. The methods disagree on it if two put it in opposite orders, each by more than any stated margin, and it's otherwise too close to tell if one is within that margin. Signs are counted likewise. A percentage is null where the mean size is within the margin. Agreement between methods doesn't show that they're right.", "quantities": [{"quantity": "the whole precursor's adsorption energy on the full layer, in eV", "methods_and_checks": ["Plane-wave PAW DFT on slabs in the DFT code. Learned potentials proposed the structures, r²SCAN+rVV10 converged them, and any other method is a single point on those. Energies have no zero-point terms. Each member has the fastest of its searched reactions, by transition-state theory at 250 °C and 10 Pa, so the sort can change along the series. A product can fall back until its by-product leaves, or until a further step uses it up, which is assumed to take a second. An H atom that splits off an arriving molecule on a metal is assumed not to return. The layer is one packing in a small periodic cell, on an ideal slab, and a missing molecule repeats in every cell. A real layer has a range of gaps, and boundaries and dirt, and can spread aside to make room. A co-reactant can also change it, as by hydrolysing a silane's remaining ligands. So these numbers don't say whether a real film grows. No barrier in a layer has been checked against a measurement. Forty cases on layers were searched again, from another seed and with twice the effort. In r²SCAN+rVV10, 76 bound states moved by 0.06 eV on average (5% of the binding), and three were lower by 0.2 to 0.9 eV. 126 reactions' tops moved by 0.15 eV (13% of their mean distance from the gas's level): 12 were lower by 0.2 to 1.3 eV, and 14 higher by 0.2 to 1.0. So the fastest rate at 250 °C moved over a hundredfold on 17 of 75 faces. Both searches share their potentials and their rules for sites, and can miss the same path. These are calculated steps on ideal slabs, and no forecast of whether or where a film grows, even where the methods agree. A rule that we built on such steps called 22 of 50 published cases of selective deposition rightly (44%), where always saying “no selectivity” gets 25."], "members": [{"member": "Hf(NMe₂)₄ [tetrakis(dimethylamido)hafnium]", "r²SCAN+rVV10": -0.9, "rev-vdW-DF2": -0.77, "optB88-vdW": -1.16, "HSE06-D3(BJ)": -0.9, "ωB97M-V": -1.02}, {"member": "HfCl₄ [hafnium tetrachloride]", "r²SCAN+rVV10": -1.02, "rev-vdW-DF2": -0.82, "optB88-vdW": -1.1, "HSE06-D3(BJ)": -1.08, "ωB97M-V": -1.13}, {"member": "HfCp(NMe₂)₃ [(cyclopentadienyl)tris(dimethylamido)hafnium]", "r²SCAN+rVV10": -0.88, "rev-vdW-DF2": -0.79, "optB88-vdW": -1.21, "HSE06-D3(BJ)": -0.93, "ωB97M-V": -1.07}, {"member": "Mo(CO)₆ [hexacarbonylmolybdenum]", "r²SCAN+rVV10": -0.54, "rev-vdW-DF2": -0.44, "optB88-vdW": -0.76, "HSE06-D3(BJ)": -0.59, "ωB97M-V": -0.65}, {"member": "MoCl₅ [molybdenum pentachloride]", "r²SCAN+rVV10": -0.66, "rev-vdW-DF2": -0.58, "optB88-vdW": -0.87, "HSE06-D3(BJ)": -0.81}, {"member": "MoO₂Cl₂ [dichlorodioxomolybdenum]", "r²SCAN+rVV10": -0.62, "rev-vdW-DF2": -0.42, "optB88-vdW": -0.68, "HSE06-D3(BJ)": -0.71, "ωB97M-V": -0.74}, {"member": "Ru(EtCp)₂ [bis(ethylcyclopentadienyl)ruthenium]", "r²SCAN+rVV10": -0.85, "rev-vdW-DF2": -0.75, "optB88-vdW": -1.19, "HSE06-D3(BJ)": -0.9}, {"member": "Ru(tmm)(CO)₃ [tricarbonyl(trimethylenemethane)ruthenium]", "r²SCAN+rVV10": -0.55, "rev-vdW-DF2": -0.5, "optB88-vdW": -0.75, "HSE06-D3(BJ)": -0.56, "ωB97M-V": -0.59}, {"member": "RuO₄ [ruthenium tetroxide]", "r²SCAN+rVV10": -0.5, "rev-vdW-DF2": -0.34, "optB88-vdW": -0.54, "HSE06-D3(BJ)": -0.48}], "agreement": {"margin": 0.1, "all methods": {"on_each_member's_sign": {"agree": 9, "disagree": 0}, "on_each_pair's_order": {"agree": 20, "disagree": 1, "too_close_to_tell": 15}}, "rev-vdW-DF2 against r²SCAN+rVV10": {"on_each_member's_sign": {"agree": 9, "disagree": 0}, "on_each_pair's_order": {"agree": 22, "disagree": 0, "too_close_to_tell": 14}, "mean_difference": 0.123, "mean_absolute_difference_as_percent_of_the_mean_size": 17.0, "mean_absolute_difference_in_changes_between_members_as_percent_of_their_mean_size": 27.9}, "optB88-vdW against r²SCAN+rVV10": {"on_each_member's_sign": {"agree": 9, "disagree": 0}, "on_each_pair's_order": {"agree": 24, "disagree": 1, "too_close_to_tell": 11}, "mean_difference": -0.193, "mean_absolute_difference_as_percent_of_the_mean_size": 26.7, "mean_absolute_difference_in_changes_between_members_as_percent_of_their_mean_size": 59.0}, "HSE06-D3(BJ) against r²SCAN+rVV10": {"on_each_member's_sign": {"agree": 9, "disagree": 0}, "on_each_pair's_order": {"agree": 25, "disagree": 0, "too_close_to_tell": 11}, "mean_difference": -0.0489, "mean_absolute_difference_as_percent_of_the_mean_size": 7.4, "mean_absolute_difference_in_changes_between_members_as_percent_of_their_mean_size": 25.9}, "ωB97M-V against r²SCAN+rVV10": {"on_each_member's_sign": {"agree": 6, "disagree": 0}, "on_each_pair's_order": {"agree": 10, "disagree": 0, "too_close_to_tell": 5}, "mean_difference": -0.115, "mean_absolute_difference_as_percent_of_the_mean_size": 15.3, "mean_absolute_difference_in_changes_between_members_as_percent_of_their_mean_size": 21.3}}}, {"quantity": "the energy of the fastest reaction's top on the full layer, from the reactants, in eV", "methods_and_checks": ["Plane-wave PAW DFT on slabs in the DFT code. Learned potentials proposed the structures, r²SCAN+rVV10 converged them, and any other method is a single point on those. Energies have no zero-point terms. Each member has the fastest of its searched reactions, by transition-state theory at 250 °C and 10 Pa, so the sort can change along the series. A product can fall back until its by-product leaves, or until a further step uses it up, which is assumed to take a second. An H atom that splits off an arriving molecule on a metal is assumed not to return. The layer is one packing in a small periodic cell, on an ideal slab, and a missing molecule repeats in every cell. A real layer has a range of gaps, and boundaries and dirt, and can spread aside to make room. A co-reactant can also change it, as by hydrolysing a silane's remaining ligands. So these numbers don't say whether a real film grows. No barrier in a layer has been checked against a measurement. Forty cases on layers were searched again, from another seed and with twice the effort. In r²SCAN+rVV10, 76 bound states moved by 0.06 eV on average (5% of the binding), and three were lower by 0.2 to 0.9 eV. 126 reactions' tops moved by 0.15 eV (13% of their mean distance from the gas's level): 12 were lower by 0.2 to 1.3 eV, and 14 higher by 0.2 to 1.0. So the fastest rate at 250 °C moved over a hundredfold on 17 of 75 faces. Both searches share their potentials and their rules for sites, and can miss the same path. These are calculated steps on ideal slabs, and no forecast of whether or where a film grows, even where the methods agree. A rule that we built on such steps called 22 of 50 published cases of selective deposition rightly (44%), where always saying “no selectivity” gets 25."], "members": [{"member": "Hf(NMe₂)₄ [tetrakis(dimethylamido)hafnium]", "note": "O–H* + Hf(NMe₂)₄ → O–Hf(NMe₂)₃* + HNMe₂. Its top is a constrained structure, and no saddle.", "r²SCAN+rVV10": 0.34, "rev-vdW-DF2": 0.53, "optB88-vdW": 0.04, "HSE06-D3(BJ)": 0.37, "ωB97M-V": 0.19}, {"member": "HfCl₄ [hafnium tetrachloride]", "note": "O–H* + HfCl₄ → O–HfCl₃* + HCl.", "r²SCAN+rVV10": -0.41, "rev-vdW-DF2": -0.18, "optB88-vdW": -0.45, "HSE06-D3(BJ)": -0.44, "ωB97M-V": -0.57}, {"member": "HfCp(NMe₂)₃ [(cyclopentadienyl)tris(dimethylamido)hafnium]", "note": "O–H* + HfCp(NMe₂)₃ → O–Hf(C₅H₅)(NMe₂)₂* + HNMe₂.", "r²SCAN+rVV10": 0.4, "rev-vdW-DF2": 0.59, "optB88-vdW": 0.08, "HSE06-D3(BJ)": 0.43, "ωB97M-V": 0.08}, {"member": "Mo(CO)₆ [hexacarbonylmolybdenum]", "note": "Mo(CO)₆ → Mo(CO)₅* + CO.", "r²SCAN+rVV10": 1.19, "rev-vdW-DF2": 1.48, "optB88-vdW": 1.04, "HSE06-D3(BJ)": 1.26, "ωB97M-V": 0.96}, {"member": "MoCl₅ [molybdenum pentachloride]", "note": "O–H* + MoCl₅ → O–MoCl₄* + HCl.", "r²SCAN+rVV10": 0.42, "rev-vdW-DF2": 0.59, "optB88-vdW": 0.3, "HSE06-D3(BJ)": 0.38}, {"member": "MoO₂Cl₂ [dichlorodioxomolybdenum]", "note": "O–H* + MoO₂Cl₂ → O–MoO₂Cl* + HCl.", "r²SCAN+rVV10": 0.18, "rev-vdW-DF2": 0.38, "optB88-vdW": 0.13, "HSE06-D3(BJ)": 0.16, "ωB97M-V": 0.16}, {"member": "Ru(EtCp)₂ [bis(ethylcyclopentadienyl)ruthenium]", "note": "O–H* + Ru(EtCp)₂ → O–Ru(EtCp)* + EtCpH.", "r²SCAN+rVV10": 2.33, "rev-vdW-DF2": 2.36, "optB88-vdW": 1.87, "HSE06-D3(BJ)": 2.55}, {"member": "Ru(tmm)(CO)₃ [tricarbonyl(trimethylenemethane)ruthenium]", "note": "Ru(tmm)(CO)₃ → Ru(tmm)(CO)₂* + CO.", "r²SCAN+rVV10": 1.7, "rev-vdW-DF2": 1.91, "optB88-vdW": 1.44, "HSE06-D3(BJ)": 1.75, "ωB97M-V": 1.29}, {"member": "RuO₄ [ruthenium tetroxide]", "note": "[C₁₁H₁₉O₂]* + RuO₄ → [C₁₁H₁₉O₂]O₂RuO₂*, where the inhibitor's group is in square brackets.", "r²SCAN+rVV10": 0.12, "rev-vdW-DF2": 0.22, "optB88-vdW": 0.03, "HSE06-D3(BJ)": 0.13}], "agreement": {"margin": 0.1, "all methods": {"on_each_member's_sign": {"agree": 6, "disagree": 0, "too_close_to_tell": 3}, "on_each_pair's_order": {"agree": 28, "disagree": 0, "too_close_to_tell": 8}}, "rev-vdW-DF2 against r²SCAN+rVV10": {"on_each_member's_sign": {"agree": 9, "disagree": 0}, "on_each_pair's_order": {"agree": 32, "disagree": 0, "too_close_to_tell": 4}, "mean_difference": 0.179, "mean_absolute_difference_as_percent_of_the_mean_size": 22.7, "mean_absolute_difference_in_changes_between_members_as_percent_of_their_mean_size": 8.5}, "optB88-vdW against r²SCAN+rVV10": {"on_each_member's_sign": {"agree": 6, "disagree": 0, "too_close_to_tell": 3}, "on_each_pair's_order": {"agree": 28, "disagree": 0, "too_close_to_tell": 8}, "mean_difference": -0.199, "mean_absolute_difference_as_percent_of_the_mean_size": 25.2, "mean_absolute_difference_in_changes_between_members_as_percent_of_their_mean_size": 17.1}, "HSE06-D3(BJ) against r²SCAN+rVV10": {"on_each_member's_sign": {"agree": 9, "disagree": 0}, "on_each_pair's_order": {"agree": 32, "disagree": 0, "too_close_to_tell": 4}, "mean_difference": 0.0356, "mean_absolute_difference_as_percent_of_the_mean_size": 7.1, "mean_absolute_difference_in_changes_between_members_as_percent_of_their_mean_size": 8.4}, "ωB97M-V against r²SCAN+rVV10": {"on_each_member's_sign": {"agree": 5, "disagree": 0, "too_close_to_tell": 1}, "on_each_pair's_order": {"agree": 12, "disagree": 0, "too_close_to_tell": 3}, "mean_difference": -0.215, "mean_absolute_difference_as_percent_of_the_mean_size": 30.6, "mean_absolute_difference_in_changes_between_members_as_percent_of_their_mean_size": 18.5}}}, {"quantity": "the whole precursor's adsorption energy on the layer with one molecule missing, in eV", "methods_and_checks": ["Plane-wave PAW DFT on slabs in the DFT code. Learned potentials proposed the structures, r²SCAN+rVV10 converged them, and any other method is a single point on those. Energies have no zero-point terms. Each member has the fastest of its searched reactions, by transition-state theory at 250 °C and 10 Pa, so the sort can change along the series. A product can fall back until its by-product leaves, or until a further step uses it up, which is assumed to take a second. An H atom that splits off an arriving molecule on a metal is assumed not to return. The layer is one packing in a small periodic cell, on an ideal slab, and a missing molecule repeats in every cell. A real layer has a range of gaps, and boundaries and dirt, and can spread aside to make room. A co-reactant can also change it, as by hydrolysing a silane's remaining ligands. So these numbers don't say whether a real film grows. No barrier in a layer has been checked against a measurement. Forty cases on layers were searched again, from another seed and with twice the effort. In r²SCAN+rVV10, 76 bound states moved by 0.06 eV on average (5% of the binding), and three were lower by 0.2 to 0.9 eV. 126 reactions' tops moved by 0.15 eV (13% of their mean distance from the gas's level): 12 were lower by 0.2 to 1.3 eV, and 14 higher by 0.2 to 1.0. So the fastest rate at 250 °C moved over a hundredfold on 17 of 75 faces. Both searches share their potentials and their rules for sites, and can miss the same path. These are calculated steps on ideal slabs, and no forecast of whether or where a film grows, even where the methods agree. A rule that we built on such steps called 22 of 50 published cases of selective deposition rightly (44%), where always saying “no selectivity” gets 25."], "members": [{"member": "Hf(NMe₂)₄ [tetrakis(dimethylamido)hafnium]", "r²SCAN+rVV10": -1.19, "rev-vdW-DF2": -0.96, "optB88-vdW": -1.43, "HSE06-D3(BJ)": -1.16, "ωB97M-V": -1.31}, {"member": "HfCl₄ [hafnium tetrachloride]", "r²SCAN+rVV10": -1.45, "rev-vdW-DF2": -1.19, "optB88-vdW": -1.48, "HSE06-D3(BJ)": -1.55, "ωB97M-V": -1.57}, {"member": "HfCp(NMe₂)₃ [(cyclopentadienyl)tris(dimethylamido)hafnium]", "r²SCAN+rVV10": -1.05, "rev-vdW-DF2": -0.93, "optB88-vdW": -1.33, "HSE06-D3(BJ)": -1.12, "ωB97M-V": -1.13}, {"member": "Mo(CO)₆ [hexacarbonylmolybdenum]", "r²SCAN+rVV10": -0.84, "rev-vdW-DF2": -0.7, "optB88-vdW": -1.05, "HSE06-D3(BJ)": -0.92, "ωB97M-V": -0.89}, {"member": "MoCl₅ [molybdenum pentachloride]", "r²SCAN+rVV10": -1.27, "rev-vdW-DF2": -1.09, "optB88-vdW": -1.35, "HSE06-D3(BJ)": -1.3}, {"member": "MoO₂Cl₂ [dichlorodioxomolybdenum]", "r²SCAN+rVV10": -0.97, "rev-vdW-DF2": -0.78, "optB88-vdW": -0.96, "HSE06-D3(BJ)": -1.0, "ωB97M-V": -0.98}, {"member": "Ru(EtCp)₂ [bis(ethylcyclopentadienyl)ruthenium]", "r²SCAN+rVV10": -0.99, "rev-vdW-DF2": -0.93, "optB88-vdW": -1.37, "HSE06-D3(BJ)": -1.08, "ωB97M-V": -1.11}, {"member": "Ru(tmm)(CO)₃ [tricarbonyl(trimethylenemethane)ruthenium]", "r²SCAN+rVV10": -0.82, "rev-vdW-DF2": -0.69, "optB88-vdW": -1.03, "HSE06-D3(BJ)": -0.84, "ωB97M-V": -0.88}, {"member": "RuO₄ [ruthenium tetroxide]", "r²SCAN+rVV10": -0.61, "rev-vdW-DF2": -0.39, "optB88-vdW": -0.65, "HSE06-D3(BJ)": -0.59}], "agreement": {"margin": 0.1, "all methods": {"on_each_member's_sign": {"agree": 9, "disagree": 0}, "on_each_pair's_order": {"agree": 23, "disagree": 0, "too_close_to_tell": 13}}, "rev-vdW-DF2 against r²SCAN+rVV10": {"on_each_member's_sign": {"agree": 9, "disagree": 0}, "on_each_pair's_order": {"agree": 26, "disagree": 0, "too_close_to_tell": 10}, "mean_difference": 0.17, "mean_absolute_difference_as_percent_of_the_mean_size": 16.6, "mean_absolute_difference_in_changes_between_members_as_percent_of_their_mean_size": 24.8}, "optB88-vdW against r²SCAN+rVV10": {"on_each_member's_sign": {"agree": 9, "disagree": 0}, "on_each_pair's_order": {"agree": 24, "disagree": 0, "too_close_to_tell": 12}, "mean_difference": -0.162, "mean_absolute_difference_as_percent_of_the_mean_size": 16.1, "mean_absolute_difference_in_changes_between_members_as_percent_of_their_mean_size": 51.7}, "HSE06-D3(BJ) against r²SCAN+rVV10": {"on_each_member's_sign": {"agree": 9, "disagree": 0}, "on_each_pair's_order": {"agree": 28, "disagree": 0, "too_close_to_tell": 8}, "mean_difference": -0.0411, "mean_absolute_difference_as_percent_of_the_mean_size": 5.1, "mean_absolute_difference_in_changes_between_members_as_percent_of_their_mean_size": 18.4}, "ωB97M-V against r²SCAN+rVV10": {"on_each_member's_sign": {"agree": 7, "disagree": 0}, "on_each_pair's_order": {"agree": 15, "disagree": 0, "too_close_to_tell": 6}, "mean_difference": -0.08, "mean_absolute_difference_as_percent_of_the_mean_size": 7.7, "mean_absolute_difference_in_changes_between_members_as_percent_of_their_mean_size": 19.9}}}, {"quantity": "the energy of the fastest reaction's top on the layer with one molecule missing, from the reactants, in eV", "methods_and_checks": ["Plane-wave PAW DFT on slabs in the DFT code. Learned potentials proposed the structures, r²SCAN+rVV10 converged them, and any other method is a single point on those. Energies have no zero-point terms. Each member has the fastest of its searched reactions, by transition-state theory at 250 °C and 10 Pa, so the sort can change along the series. A product can fall back until its by-product leaves, or until a further step uses it up, which is assumed to take a second. An H atom that splits off an arriving molecule on a metal is assumed not to return. The layer is one packing in a small periodic cell, on an ideal slab, and a missing molecule repeats in every cell. A real layer has a range of gaps, and boundaries and dirt, and can spread aside to make room. A co-reactant can also change it, as by hydrolysing a silane's remaining ligands. So these numbers don't say whether a real film grows. No barrier in a layer has been checked against a measurement. Forty cases on layers were searched again, from another seed and with twice the effort. In r²SCAN+rVV10, 76 bound states moved by 0.06 eV on average (5% of the binding), and three were lower by 0.2 to 0.9 eV. 126 reactions' tops moved by 0.15 eV (13% of their mean distance from the gas's level): 12 were lower by 0.2 to 1.3 eV, and 14 higher by 0.2 to 1.0. So the fastest rate at 250 °C moved over a hundredfold on 17 of 75 faces. Both searches share their potentials and their rules for sites, and can miss the same path. These are calculated steps on ideal slabs, and no forecast of whether or where a film grows, even where the methods agree. A rule that we built on such steps called 22 of 50 published cases of selective deposition rightly (44%), where always saying “no selectivity” gets 25."], "members": [{"member": "Hf(NMe₂)₄ [tetrakis(dimethylamido)hafnium]", "note": "O–H* + Hf(NMe₂)₄ → O–Hf(NMe₂)₃* + HNMe₂, where the product has changes beyond this equation (with all the products on the surface, 1 more N–H bond formed with the surface's H). Its top is a constrained structure, and no saddle. Somewhere on its path other bonds changed too, or an inhibitor was pushed up.", "r²SCAN+rVV10": -1.04, "rev-vdW-DF2": -0.84, "optB88-vdW": -1.32, "HSE06-D3(BJ)": -0.97, "ωB97M-V": -1.06}, {"member": "HfCl₄ [hafnium tetrachloride]", "note": "O–H* + HfCl₄ → O–HfCl₃* + HCl.", "r²SCAN+rVV10": -0.97, "rev-vdW-DF2": -0.78, "optB88-vdW": -1.04, "HSE06-D3(BJ)": -1.03, "ωB97M-V": -0.98}, {"member": "HfCp(NMe₂)₃ [(cyclopentadienyl)tris(dimethylamido)hafnium]", "note": "O–H* + HfCp(NMe₂)₃ → O–Hf(C₅H₅)(NMe₂)₂* + HNMe₂. Its top is a constrained structure, and no saddle. Somewhere on its path other bonds changed too, or an inhibitor was pushed up.", "r²SCAN+rVV10": -1.11, "rev-vdW-DF2": -0.9, "optB88-vdW": -1.34, "HSE06-D3(BJ)": -1.07, "ωB97M-V": -1.16}, {"member": "Mo(CO)₆ [hexacarbonylmolybdenum]", "note": "Mo(CO)₆ → Mo(CO)₅* + CO. Its top is a constrained structure, and no saddle.", "r²SCAN+rVV10": 0.59, "rev-vdW-DF2": 0.73, "optB88-vdW": 0.39, "HSE06-D3(BJ)": 0.6, "ωB97M-V": 0.62}, {"member": "MoCl₅ [molybdenum pentachloride]", "note": "O–H* + MoCl₅ → O–MoCl₄* + HCl. Its top is a constrained structure, and no saddle. Its products apart lie higher still.", "r²SCAN+rVV10": -0.75, "rev-vdW-DF2": -0.63, "optB88-vdW": -0.88, "HSE06-D3(BJ)": -0.74}, {"member": "MoO₂Cl₂ [dichlorodioxomolybdenum]", "note": "O–H* + MoO₂Cl₂ → O–MoO₂Cl* + HCl.", "r²SCAN+rVV10": -0.41, "rev-vdW-DF2": -0.21, "optB88-vdW": -0.4, "HSE06-D3(BJ)": -0.39, "ωB97M-V": -0.31}, {"member": "Ru(EtCp)₂ [bis(ethylcyclopentadienyl)ruthenium]", "note": "O–H* + Ru(EtCp)₂ → O–Ru(EtCp)* + EtCpH.", "r²SCAN+rVV10": 0.65, "rev-vdW-DF2": 0.73, "optB88-vdW": 0.18, "HSE06-D3(BJ)": 0.78, "ωB97M-V": 0.83}, {"member": "Ru(tmm)(CO)₃ [tricarbonyl(trimethylenemethane)ruthenium]", "note": "O–H* + Ru(tmm)(CO)₃ → O–Ru(CO)₃(tmm·H)*.", "r²SCAN+rVV10": 0.29, "rev-vdW-DF2": 0.36, "optB88-vdW": 0.01, "HSE06-D3(BJ)": 0.3, "ωB97M-V": 0.27}, {"member": "RuO₄ [ruthenium tetroxide]", "note": "[C₁₁H₁₉O₂]* + RuO₄ → [C₁₁H₁₉O₂]O₂RuO₂*, where the inhibitor's group is in square brackets. Somewhere on its path other bonds changed too, or an inhibitor was pushed up.", "r²SCAN+rVV10": -0.18, "rev-vdW-DF2": -0.08, "optB88-vdW": -0.21, "HSE06-D3(BJ)": -0.19}], "agreement": {"margin": 0.1, "all methods": {"on_each_member's_sign": {"agree": 7, "disagree": 0, "too_close_to_tell": 2}, "on_each_pair's_order": {"agree": 32, "disagree": 1, "too_close_to_tell": 3}}, "rev-vdW-DF2 against r²SCAN+rVV10": {"on_each_member's_sign": {"agree": 8, "disagree": 0, "too_close_to_tell": 1}, "on_each_pair's_order": {"agree": 33, "disagree": 0, "too_close_to_tell": 3}, "mean_difference": 0.146, "mean_absolute_difference_as_percent_of_the_mean_size": 21.9, "mean_absolute_difference_in_changes_between_members_as_percent_of_their_mean_size": 7.9}, "optB88-vdW against r²SCAN+rVV10": {"on_each_member's_sign": {"agree": 8, "disagree": 0, "too_close_to_tell": 1}, "on_each_pair's_order": {"agree": 33, "disagree": 0, "too_close_to_tell": 3}, "mean_difference": -0.187, "mean_absolute_difference_as_percent_of_the_mean_size": 28.4, "mean_absolute_difference_in_changes_between_members_as_percent_of_their_mean_size": 21.2}, "HSE06-D3(BJ) against r²SCAN+rVV10": {"on_each_member's_sign": {"agree": 9, "disagree": 0}, "on_each_pair's_order": {"agree": 32, "disagree": 0, "too_close_to_tell": 4}, "mean_difference": 0.0244, "mean_absolute_difference_as_percent_of_the_mean_size": 6.0, "mean_absolute_difference_in_changes_between_members_as_percent_of_their_mean_size": 7.1}, "ωB97M-V against r²SCAN+rVV10": {"on_each_member's_sign": {"agree": 7, "disagree": 0}, "on_each_pair's_order": {"agree": 18, "disagree": 0, "too_close_to_tell": 3}, "mean_difference": 0.03, "mean_absolute_difference_as_percent_of_the_mean_size": 8.1, "mean_absolute_difference_in_changes_between_members_as_percent_of_their_mean_size": 10.0}}}]}